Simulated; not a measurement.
{"formula": "K3LaSi2O7", "space_group": "P6_3/mmc", "property": "orbital make-up of the electronic states", "method": {"name": "r²SCAN, with Löwdin's projections of the states", "program": "our DFT code", "known_error": "In our tests on 61 crystals, our DFT code and VASP agreed within 0.05 eV on a centre and 1 point on a share nine times in ten, but another choice of orbitals often changes a share by 10 to 60% of itself, and typically moves a centre by 0.1 eV, or by 0.3 for an early metal's d and 0.7 for a metal's p."}, "notes": ["Our DFT code projects the states on free atoms' orbitals, made orthogonal by Löwdin's method, and our own script averages over energy, so counts and shares are approximate.", "A shell's centre is the mean energy of the middle 80% of its filled states, over all its element's atoms, and its marks are the means around their 10% and 90% points. Its count includes its share of the bonds, so a formally empty shell has one too.", "What a shell has below the lowest energy that is counted, as in the 2s bands of N, O and F, is left out, so its count can be short.", "Energies are from the valence-band top, and states are counted down to −12 eV, or −17 for K 3p. A shell may have gaps between its marks, so its centre is a mean and needn't be a level. Weight in a distant band can pull a mark far out, and the centre too.", "The shares of the highest filled and the lowest empty state are means over any states that are degenerate with them. Those within 0.3 eV can differ, since a flatter band nearby can outweigh that state.", "The d shell of La is wide enough to take in part of the neighbours' states, so its weight in the filled states can be too high.", "The f shell of La is empty in the free atom, so its count is mixed in from other states, and its weight in the filled states depends much on the projection.", "The remaining notes are on the crystal's structure and ground state.", "The gap in r²SCAN is typically 20 to 30% too narrow, by our tests."], "caution": "Some of these results are doubtful; see the notes after them.", "values": {"filled_shells": {"K 3p": {"electrons_per_atom": 6.0, "centre_eV": -12.25, "lower_mark_eV": -12.5, "upper_mark_eV": -11.9}, "La 5d": {"electrons_per_atom": 1.2, "centre_eV": -2.57, "lower_mark_eV": -4.7, "upper_mark_eV": -0.9}, "La 4f": {"electrons_per_atom": 0.2, "centre_eV": -1.64, "lower_mark_eV": -3.6, "upper_mark_eV": -0.4}, "Si 3p": {"electrons_per_atom": 0.9, "centre_eV": -3.5, "lower_mark_eV": -5.9, "upper_mark_eV": -1.9}, "O 2p": {"electrons_per_atom": 5.1, "centre_eV": -1.95, "lower_mark_eV": -4.6, "upper_mark_eV": -0.4}}, "shares_within_0.3_eV_of_the_valence_band_top_percent": {"O 2p": 98, "the rest": 2}, "shares_within_0.3_eV_of_the_conduction_band_bottom_percent": {"O 2p": 2, "La 5d": 2, "Si 3p": 1, "the rest": 95}, "shares_of_the_highest_filled_state_percent": {"O 2p": 99, "the rest": 1}, "shares_of_the_lowest_empty_state_percent": {"La 5d": 2, "Si 3p": 1, "the rest": 97}}, "structure": {"cell": {"a": 5.937, "c": 14.522}, "sites": [["K", "2b", 0, 0, 0.25], ["K", "4f", "1/3", "2/3", 0.5854], ["La", "2a", 0, 0, 0], ["Si", "4f", "1/3", "2/3", 0.1368], ["O", "2c", "1/3", "2/3", 0.25], ["O", "12k", 0.1837, 0.3674, 0.1009]], "relaxed_in": "r²SCAN", "starting_structure": "a guess, made by putting other elements into another crystal's structure, and relaxing or resizing it with learned potentials"}, "ground_state": {"method": "r²SCAN", "program": "our DFT code", "energy_above_hull_meV_per_atom": 4, "magnetic_order": "none"}, "notes_on_the_results": {"notes": ["The highest energy at which K 3p holds most of the states is −11.88 eV, and the next band begins 4.20 eV above that.", "The rest of the states lies in shells that aren't named, such as most elements' outer s, or in no orbital, as between the atoms. At the conduction-band bottom it is so large that the named shells are a poor description. Most metals' empty p shells aren't projected on, so their neighbours' counts and shares take in part of that weight."]}, "run_times": {"this_property": ["Our DFT code, r²SCAN single point with density of states (26 atoms, 75 k-points, 484-point k-mesh for the density of states): 43 s on 16 vCPUs (Intel Xeon)."]}}